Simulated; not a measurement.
{"formula": "Au(BF4)F", "space_group": "P4/n", "property": "phonon spectrum", "method": {"name": "harmonic phonons by finite displacements in r²SCAN", "program": "Our DFT code for the forces and phonopy 4.13 for the interpolation, with our own scripts for the force constants and sums", "known_error": "In our tests of r²SCAN, 11 of 136 crystals with a measured structure had an imaginary mode, and in 7 crystals whose lowest mode was at 20i to 73i cm⁻¹, VASP's lay within 9 cm⁻¹ of it."}, "notes": ["The force constants are from frozen waves at 8 distinct wavevectors, on a superlattice that is at least 8 Å across.", "Its magnetic state has less symmetry than its space group, as has any distortion that comes with it, which can split modes, and where it makes two kinds of one named point, the softer is listed.", "The LO–TO splitting is from Born charges and ε∞ found by perturbation theory in our DFT code with PBEsol+U, on the crystal as relaxed in PBEsol+U, with a U of 2.5 eV on Au, so the longitudinal modes and the highest frequency are less sure than the rest.", "The optical frequencies at Γ are without the shift of the longitudinal modes.", "The zone's boundary is listed only where a wave doubles the cell.", "The dispersion's lines are in the reciprocal axes of the conventional cell, and run from Γ up to the wave that doubles the primitive cell. A point with * is interpolated, which is least sure for the lowest branches, and can make a real mode imaginary. At ζ = 0 the longitudinal modes have their shift for that direction. On a superlattice under 10 Å across, a low mode with * can be off by half or more, as one was in our test of HfVGe. The moments make some equivalent directions unlike. Each line is only one of those, and its indices don't say which.", "A negative frequency is an imaginary one.", "The values leave out spin–orbit coupling.", "The remaining notes are on the crystal's structure and ground state.", "With spin–orbit coupling a gap in r²SCAN is usually too narrow, so it needn't be nearer the real one than the gap without.", "r²SCAN can choose the wrong magnetic order, or give one to a crystal that really has none."], "caution": "Some of these results are doubtful; see the notes after them.", "values": {"has_imaginary_modes": true, "most_imaginary_frequency_cm-1": -120, "most_imaginary_at": "A", "highest_frequency_cm-1": 1118, "optical_frequencies_at_gamma_cm-1": [29, 30, 30, 54, 58, 64, 70, 70, 104, 104, 151, 157, 157, 158, 158, 177, 177, 184, 184, 344, 347, 362, 379, 486, 514, 518, 518, 520, 520, 560, 560, 761, 769, 948, 1016, 1016, 1016, 1051, 1051], "highest_longitudinal_frequency_at_gamma_cm-1": 1117, "frequencies_at_zone_boundary_cm-1": {"A": [-120, -119, 53, 53, 54, 55, 71, 71, 82, 82, 91, 91, 94, 94, 109, 109, 163, 163, 168, 168, 195, 195, 336, 336, 369, 369, 452, 452, 514, 514, 514, 514, 521, 521, 767, 767, 981, 981, 1030, 1030, 1031, 1031], "M": [-119, -119, 27, 27, 44, 44, 55, 55, 68, 68, 79, 79, 111, 111, 131, 131, 159, 159, 188, 188, 196, 196, 360, 360, 372, 372, 507, 507, 512, 512, 521, 521, 560, 560, 768, 768, 986, 986, 989, 989, 1116, 1116], "R": [-54, -54, 52, 52, 64, 64, 72, 72, 85, 85, 91, 91, 101, 101, 108, 108, 159, 159, 172, 172, 195, 195, 332, 332, 364, 364, 452, 452, 507, 507, 520, 520, 522, 522, 765, 765, 997, 997, 1020, 1020, 1032, 1032], "X": [-38, -38, 19, 19, 24, 24, 51, 51, 87, 87, 94, 94, 109, 109, 151, 151, 166, 166, 175, 175, 179, 179, 357, 357, 371, 371, 500, 500, 518, 518, 521, 521, 560, 560, 767, 767, 976, 976, 1031, 1031, 1093, 1093], "Z": [44, 45, 50, 50, 58, 58, 74, 78, 78, 92, 93, 94, 98, 106, 106, 151, 171, 171, 176, 176, 196, 196, 320, 338, 340, 367, 452, 452, 493, 514, 520, 520, 523, 523, 760, 768, 979, 1011, 1011, 1029, 1029, 1049]}, "dispersion_cm-1": {"(ζ, 0, 0)": {"ζ = 0": [0, 0, 0, 29, 29, 30, 54, 58, 64, 70, 81, 104, 104, 151, 157, 157, 158, 163, 177, 184, 184, 211, 344, 347, 362, 379, 486, 514, 518, 518, 520, 523, 560, 560, 761, 769, 948, 1016, 1016, 1051, 1051, 1117], "ζ = 1/4*": [-25, 10, 12, 24, 29, 32, 52, 54, 63, 76, 85, 100, 107, 138, 154, 159, 161, 167, 176, 177, 182, 190, 351, 355, 361, 377, 490, 510, 518, 519, 520, 522, 560, 560, 763, 769, 956, 1000, 1020, 1044, 1068, 1111], "ζ = 11/24*": [-38, -36, 19, 19, 25, 25, 51, 51, 85, 89, 93, 94, 106, 114, 150, 152, 165, 166, 175, 175, 179, 180, 356, 357, 369, 372, 499, 502, 518, 519, 521, 521, 560, 560, 766, 767, 972, 980, 1029, 1033, 1089, 1097], "ζ = 1/2": [-38, -38, 19, 19, 24, 24, 51, 51, 87, 87, 94, 94, 109, 109, 151, 151, 166, 166, 175, 175, 179, 179, 357, 357, 371, 371, 500, 500, 518, 518, 521, 521, 560, 560, 767, 767, 976, 976, 1031, 1031, 1093, 1093]}, "(ζ, ζ, 0)": {"ζ = 0": [0, 0, 0, 29, 29, 30, 54, 58, 64, 70, 81, 104, 104, 151, 157, 157, 158, 163, 177, 184, 184, 211, 344, 347, 362, 379, 486, 514, 518, 518, 520, 523, 560, 560, 761, 769, 948, 1016, 1016, 1051, 1051, 1117], "ζ = 1/4*": [-63, -47, 15, 29, 37, 40, 48, 51, 56, 75, 90, 92, 111, 119, 137, 143, 161, 163, 173, 178, 191, 205, 354, 360, 362, 376, 495, 509, 515, 518, 520, 522, 560, 560, 765, 768, 957, 996, 1013, 1024, 1087, 1117], "ζ = 1/2": [-119, -119, 27, 27, 44, 44, 55, 55, 68, 68, 79, 79, 111, 111, 131, 131, 159, 159, 188, 188, 196, 196, 360, 360, 372, 372, 507, 507, 512, 512, 521, 521, 560, 560, 768, 768, 986, 986, 989, 989, 1116, 1116]}, "(0, 0, ζ)": {"ζ = 0": [0, 0, 0, 29, 29, 30, 56, 58, 64, 70, 70, 104, 104, 151, 157, 157, 158, 158, 177, 177, 184, 184, 344, 347, 362, 379, 486, 514, 518, 518, 520, 520, 560, 585, 761, 769, 948, 1016, 1016, 1029, 1051, 1051], "ζ = 5/24*": [-26, -26, 21, 21, 46, 66, 66, 67, 75, 99, 99, 103, 111, 137, 137, 141, 141, 153, 174, 174, 181, 181, 335, 342, 351, 373, 489, 504, 518, 518, 522, 522, 542, 546, 757, 767, 963, 1011, 1011, 1029, 1029, 1037], "ζ = 1/4*": [-24, -24, 25, 25, 57, 64, 64, 69, 80, 96, 96, 121, 127, 130, 130, 134, 134, 154, 174, 174, 180, 180, 331, 341, 348, 372, 490, 501, 518, 518, 523, 523, 530, 532, 757, 767, 967, 1010, 1010, 1027, 1027, 1039], "ζ = 1/2": [44, 45, 50, 50, 58, 58, 74, 78, 78, 92, 93, 94, 98, 106, 106, 151, 171, 171, 176, 176, 196, 196, 320, 338, 340, 367, 452, 452, 493, 514, 520, 520, 523, 523, 760, 768, 979, 1011, 1011, 1029, 1029, 1049]}}, "density_of_states": {"bin_width_cm-1": 100, "percent_of_modes": [24, 24, 0, 10, 3, 16, 0, 5, 0, 4, 10, 0], "percent_imaginary": 4.3}, "mean_frequency_cm-1": null, "zero_point_energy_meV_per_atom": null, "vibrational_entropy_J_per_K_mol_atoms": null, "isochoric_heat_capacity_J_per_K_mol_atoms": null}, "structure": {"origin_choice": 2, "cell": {"a": 6.693, "c": 4.079}, "sites": [["Au", "2c", 0.25, 0.25, 0.1644], ["B", "2a", 0.25, 0.75, 0], ["F", "2c", 0.25, 0.25, 0.6645], ["F", "8g", 0.1017, 0.6628, 0.8034]], "relaxed_in": "r²SCAN", "starting_structure": "a guess, made by putting other elements into another crystal's structure, and relaxing or resizing it with learned potentials"}, "ground_state": {"method": "r²SCAN", "program": "our DFT code", "energy_above_hull_meV_per_atom": 34, "magnetic_order": "antiferromagnetic"}, "notes_on_the_results": {"notes": ["There are imaginary modes at 6 of the 8 wavevectors that were calculated. The lowest calculated mode is 120i cm⁻¹ at A. It has 93% of its kinetic energy on F, and moves the atoms mostly perpendicular to c. F moves furthest. So the crystal would distort at 0 K, unless zero-point motion prevents it. Heat can make such a structure stable, which harmonic phonons can't show.", "The sums over the modes don't count as values, since they need every mode to be real. With every imaginary mode, which is 4.3% of all, taken as a real one of the same size, the sums over the zone give a mean frequency of 368 cm⁻¹, a zero-point energy of 68.4 meV per atom, and at 298 K an entropy of 27.4 and a heat capacity of 18.6 J/(K·mol of atoms). The lowest gap in the spectrum runs from 211 to 320 cm⁻¹.", "The forces are those of its calculated antiferromagnetic order at 0 K.", "The remaining notes are on the crystal's structure and ground state.", "Without a U, the gap in r²SCAN of a compound with moments on an open d shell can be several times too narrow."]}, "run_times": {"this_property": ["Our DFT code, r²SCAN single point, 103 runs (spin-polarised): from 32 s (28 atoms, 180 k-points) to 1.9 min (56 atoms, 90 k-points) on 16 vCPUs, summing to 2.1 h.", "Our DFT code, PBEsol+U single point, 2 runs (28 atoms, 3×3×3 k-mesh, spin-polarised): 13 to 15 s each on 4 vCPUs (AMD EPYC).", "Our DFT code, PBEsol+U search for the lowest filling of the orbitals (28 atoms, 2×2×2 k-mesh, spin-polarised, light settings): 10 s on 4 vCPUs (AMD EPYC).", "Our DFT code, PBEsol+U relaxation, 2 runs (28 atoms, spin-polarised): 17 s (3×3×3 k-mesh, 8 steps) and 18 s (96 k-points, 2 steps) on 16 vCPUs (AMD EPYC).", "Our DFT code, PBEsol+U single point with band energies, 4 runs (28 atoms, 96 k-points, spin-polarised): from 17 s (bands at 15 k-points) to 31 s (bands at 75 k-points) on 16 vCPUs (AMD EPYC), summing to 86 s.", "Our DFT code, PBEsol+U DFPT permittivity and Born charges with their ground state (28 atoms, 4×4×4 k-mesh, 5×5×5 k-mesh for the density and further k-points of its own for the field's response, spin-polarised): 4.9 min on 16 vCPUs (AMD EPYC).", "phonopy, phonon spectrum and thermal properties from given force constants (14 atoms): 4 s on 4 vCPUs (AMD EPYC).", "phonopy, phonon density of states from given force constants (14 atoms): 2 s on 4 vCPUs (AMD EPYC).", "phonopy, phonon dispersion from given force constants (14 atoms): 2 s on 4 vCPUs (AMD EPYC).", "Together these used 36 vCPU-hours."]}}